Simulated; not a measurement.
{"material": "SiO₂ on Si(001), graded model", "what": "A dielectric film's permittivity, and the inverse capacitance of its ideal interface, calculated in r²SCAN+rVV10", "check_against_measurements": "Neither the interface capacitance nor the permittivity was checked against measurements on such a channel. On six capacitors the same method's interface capacitance failed its check, doing worse than guessing. So it is only this model interface's, and shouldn't be taken for a real device's.", "starting_cell": "The slab has 30 Å of Si(001), at r²SCAN's lattice constant (a = 5.444 Å), under 15 Å of SiO₂. The oxide is one small network of SiO₄ tetrahedra, of about 2.1 g/cm³ on average, which stands in for the glass but repeats with the cell. The middle of its widest cage is about 3.1 Å from the nearest atom. No bond dangles, and hydrogen closes both outer faces. The cell has four Si atoms that bond both to O and to the semiconductor. They lie over 2.4 Å of height, and of them one has one O neighbour, two have two O neighbours and one has three O neighbours. One O atom bridges two of them. It is from 256 networks that were annealed by switching bonds under a model of springs. Of the denser ones with this bonding, the learned potential PET-MAD picked and annealed four of low energy, and r²SCAN's energies chose among those. A real interface has many local structures, and this is only one. It was relaxed in r²SCAN with its top free. Two dozen coolings of 3 ps with PET-MAD, which began at 700 to 1900 K, all returned to it. Those r²SCAN runs were in the DFT code. The runs that made it aren't among those below.", "relaxation": "r²SCAN+rVV10 in the DFT code relaxed that cell again, to 0.01 eV/Å, on r²SCAN's lattice, at which it leaves the channel in slight tension (about 0.6% in Ge), with no spin and with only its lowest 3 Å held. No atom moved more than 0.25 Å. It wasn't searched for unstable modes.", "warnings": ["The channel is only about 2 to 3 nm thick, so it is a quantum well and not a wafer's inversion layer. The inverse capacitance includes the carriers' depth in it, and so depends on its thickness, on their sign and density, and on whether the interface holds them. In many such cells they spread through the whole well.", "The k-mesh is too coarse to resolve the subbands away from Γ, or any other valleys, and there is no spin–orbit coupling. Neither effect was tested.", "So small a cell of a glass gives only rough values."], "definitions": "The permittivity is along the film's normal. For a film of thickness t, 1/C per area is t/(ε ε₀) plus this one interface's inverse capacitance, and a capacitor's other interface adds its own. t counts from an arbitrary plane between the two sides, at the height 37.10 Å in the structure below, and each Å by which that plane is moved into the film adds 11.29/ε m²/F. A negative value only means that the film acts thinner than t. The added oxide thickness is the same quantity in Å of SiO₂. The channel's quantum capacitance is left out, and is a further term in series, which can be far larger.", "with_relaxed_ions": {"method": "r²SCAN+rVV10, on 4×4 k-points with 0.026 eV of Fermi–Dirac smearing. A charged sheet over the film draws in 3×10¹² electrons per cm², and the values come from a straight line through the potential's change in the film. The ions relax in its field, at 0 K, with the film free along its normal and in shear but clamped in its plane. Constant forces cancel those that the first relaxation left.", "program": "The DFT code (PAW, 500 eV)", "known_error": "The inverse capacitance depends on the model by several m²/F. Two of CaF₂ on Si(111), with 20 and 30 Å of Si, differ by 3.2. Four of SiO₂ on Si(001), with different bonding, were nearly 5 apart in a trial, which missed our bar of 2.9. The permittivity's error is unknown here. In thicker, unstrained crystalline films on metals it was a median of 4% from measurements, but four of five above 30 were 18 to 110% too high.", "warnings": ["Some of these results are doubtful; see the notes after them."], "why_null": "The film is too thin or uneven for one permittivity, which varies by 4% in its middle. The inverse capacitance's own estimated error is 1.0 m²/F.", "errors_from_the_lines_bend_and_any_leak_alone": {"permittivity": 0.2, "inverse_capacitance_m2_per_F": 1.0}, "static_permittivity": null, "inverse_interface_capacitance_m2_per_F": null, "added_oxide_thickness_A": null, "notes_on_the_results": {"warnings": ["The gate stack's results may be inaccurate because the permittivity varies by 4.2% near the middle of the film. Use a thicker film of one material."]}}, "with_frozen_ions": {"method": "r²SCAN+rVV10, on 4×4 k-points with 0.026 eV of Fermi–Dirac smearing. A charged sheet over the film draws in 3×10¹² electrons per cm², and the values come from a straight line through the potential's change in the film. The ions are frozen.", "program": "The DFT code (PAW, 500 eV)", "known_error": "The inverse capacitance depends on the model by several m²/F. Two of CaF₂ on Si(111), with 20 and 30 Å of Si, differ by 3.2. Four of SiO₂ on Si(001), with different bonding, were nearly 5 apart in a trial, which missed our bar of 2.9. The permittivity's error is unknown here. In thicker, unstrained crystalline films on metals it was 5% too high on average.", "warnings": ["Some of these results are doubtful; see the notes after them."], "why_null": "The inverse capacitance's own estimated error is 1.1 m²/F.", "errors_from_the_lines_bend_and_any_leak_alone": {"permittivity": 0.05, "inverse_capacitance_m2_per_F": 1.0}, "electronic_permittivity": 2.07, "inverse_interface_capacitance_m2_per_F": null, "added_oxide_thickness_A": null, "notes_on_the_results": {"warnings": ["The gate stack's results may be inaccurate because the permittivity varies by 2.4% near the middle of the film. Use a thicker film of one material."]}}, "structure": {"about": "As relaxed above.", "cell_in_the_plane_A": [[7.699, 0.0], [0.0, 7.699]], "symbols": "Si Si Si Si Si Si Si Si Si Si Si Si Si Si Si Si Si Si Si Si Si Si Si Si Si Si Si Si Si Si Si Si Si Si Si Si Si Si Si Si Si Si Si Si Si Si Si Si Si Si Si Si Si Si Si Si Si Si Si Si Si Si Si Si Si Si Si Si Si Si Si Si Si Si Si Si Si Si Si Si Si Si Si Si Si Si Si Si H H H H H H H H Si Si Si Si Si Si Si Si Si Si Si Si Si Si Si Si Si Si Si Si Si H H H H O O O O O O O O O O O O O O O O O O O O O O O O O O O O O O O O O O O O O O O O O O", "positions_A": "2.57 6.38 47.19; 4.03 1.42 51.57; 6.59 5.96 43.42; 6.52 5.60 51.56; 5.78 1.99 34.58; 5.85 5.67 34.55; 1.82 2.02 34.56; 1.97 5.71 34.62; 5.77 3.82 33.10; 5.80 -0.01 33.32; 1.89 0.00 33.33; 1.93 3.88 33.12; 3.85 3.85 31.78; 3.85 0.01 31.96; 0.00 7.68 31.91; 0.01 3.85 31.79; 3.85 1.89 30.51; 3.84 5.82 30.52; 0.02 1.89 30.51; 7.69 5.80 30.49; 5.78 1.90 29.16; 5.76 5.80 29.15; 1.93 1.90 29.14; 1.92 5.80 29.15; 5.77 3.85 27.82; 5.77 0.00 27.77; 1.93 0.00 27.76; 1.93 3.85 27.82; 3.85 3.85 26.45; 3.85 0.00 26.42; 0.00 0.00 26.42; 0.00 3.85 26.46; 3.85 1.93 25.07; 3.85 5.77 25.08; 0.00 1.94 25.08; 0.00 5.77 25.08; 5.78 1.93 23.72; 5.78 5.77 23.72; 1.92 1.93 23.72; 1.93 5.77 23.72; 5.78 3.85 22.36; 5.78 0.00 22.37; 1.92 0.00 22.37; 1.92 3.85 22.36; 3.85 3.85 21.00; 3.85 0.00 21.01; 0.00 0.00 21.01; 0.00 3.85 21.00; 3.85 1.92 19.65; 3.85 5.78 19.65; 0.00 1.92 19.65; 0.00 5.78 19.65; 5.77 1.92 18.29; 5.77 5.78 18.29; 1.93 1.92 18.29; 1.93 5.78 18.29; 5.77 3.85 16.94; 5.77 0.00 16.93; 1.93 0.00 16.93; 1.93 3.85 16.94; 3.85 3.85 15.58; 3.85 0.00 15.58; 0.00 0.00 15.58; 0.00 3.85 15.58; 3.85 1.93 14.22; 3.85 5.77 14.22; 0.00 1.93 14.22; 0.00 5.77 14.22; 5.77 1.93 12.86; 5.77 5.77 12.86; 1.92 1.93 12.86; 1.92 5.77 12.86; 5.77 3.85 11.51; 5.77 0.00 11.51; 1.92 0.00 11.51; 1.92 3.85 11.51; 3.85 3.85 10.15; 3.85 0.00 10.15; 0.00 0.00 10.15; 0.00 3.85 10.15; 3.85 1.92 8.80; 3.85 5.77 8.80; 0.00 1.92 8.80; 0.00 5.77 8.80; 5.77 1.92 7.43; 5.77 5.77 7.43; 1.92 1.92 7.43; 1.92 5.77 7.43; 5.77 0.77 6.50; 5.77 3.08 6.50; 5.77 6.93 6.50; 5.77 4.62 6.50; 1.92 3.08 6.50; 1.92 0.77 6.50; 1.92 4.62 6.50; 1.92 6.93 6.50; 0.18 2.59 46.47; 3.78 2.25 35.80; 1.97 2.78 40.23; 0.05 5.08 35.82; 3.54 6.14 51.72; 5.22 1.00 42.60; 6.88 2.54 52.07; 1.22 5.49 49.68; 0.52 6.76 38.45; 7.41 2.01 38.12; 2.14 0.52 42.35; 7.65 2.67 35.87; 1.05 5.62 41.22; 4.87 1.76 39.70; 5.56 3.35 44.58; 3.32 1.22 48.66; 3.21 3.49 46.55; 3.58 7.55 37.94; 0.66 2.49 49.38; 0.74 7.58 45.06; 3.96 5.32 35.88; 6.77 6.64 52.58; 3.12 5.30 52.85; 0.02 1.98 53.13; 2.91 2.33 51.83; 1.81 4.24 40.89; 3.63 0.90 42.81; 3.69 2.49 47.73; 3.70 7.67 52.23; 5.96 2.48 38.72; 7.42 2.07 50.61; 7.30 6.47 44.79; 5.57 4.75 43.76; 7.35 0.39 38.22; 3.52 2.65 39.76; 1.18 0.54 43.65; 2.07 7.18 38.35; 7.46 5.88 50.26; 1.32 6.05 48.17; 2.02 6.87 45.76; 6.76 3.42 45.66; 3.62 1.16 37.00; 0.24 6.15 39.92; 1.42 3.88 49.71; 2.41 6.13 50.56; 4.27 1.23 49.96; 0.18 1.04 46.02; 1.77 1.34 49.14; 3.44 5.03 47.00; 0.10 5.65 37.37; 1.64 3.24 46.21; 7.69 5.37 42.40; 4.45 0.25 39.24; 5.36 2.01 52.24; 2.12 6.74 41.68; 1.60 1.62 41.30; 5.84 7.22 42.75; 5.56 1.61 41.15; 5.83 2.04 43.68; 6.91 4.16 52.18; 3.50 7.54 47.84; 4.10 3.19 45.25; 4.96 5.62 51.12; 0.95 2.63 38.98; 4.20 6.26 37.20; 3.85 3.77 36.43; 7.49 2.67 48.04"}, "run_times": ["r²SCAN+rVV10 relaxation of the stack in the DFT code (163 atoms): 224 s on 32 vCPUs (AMD EPYC).", "r²SCAN+rVV10 gating of the stack with frozen ions in the DFT code (163 atoms): 630 s on 16 vCPUs (AMD EPYC).", "r²SCAN+rVV10 gating of the stack with relaxed ions in the DFT code (163 atoms): 3,705 s on 32 vCPUs (AMD EPYC)."]}